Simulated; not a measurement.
{"formula": "Ti2Ir3In2", "space_group": "R-3m", "property": "Bader charges", "method": {"name": "r²SCAN, with Bader's analysis of the density", "program": "our DFT code", "known_error": "In our tests on over 100 crystals, our DFT code's and VASP's mean charges of an element differed by 0.01 e in the median, and by about 0.3 e at most, in perchlorates, where our DFT code's match a calculation with all the electrons."}, "notes": ["Sites are numbered by element in the order of the structure's list, and are given only where an element's atoms differ by 0.05 e or more.", "A Bader charge is not an oxidation state: in a salt it's usually smaller, and in an alloy it also counts how the atoms share the space.", "Our own script averages the atoms' charges, and gives any maximum of the density on a bond between two like atoms of a non-metal or metalloid to those atoms.", "Electrons between the atoms, as in an electride, count as an atom's unless the density has a maximum there.", "The values leave out spin–orbit coupling."], "values": {"mean_charges_e": {"Ti": 1.57, "Ir": -1.41, "In": 0.54}, "charges_of_unlike_sites_e": {"Ir1": -1.06, "Ir2": -1.58}, "mean_basin_volumes_Å3": {"Ti": 9.3, "Ir": 21.8, "In": 18.5}}, "structure": {"cell": {"a": 4.392, "c": 21.775}, "sites": [["Ti", "6c", 0, 0, 0.3795], ["Ir", "3a", 0, 0, 0], ["Ir", "6c", 0, 0, 0.261], ["In", "6c", 0, 0, 0.1298]], "relaxed_in": "r²SCAN", "starting_structure": "a guess, made by putting other elements into another crystal's structure, and relaxing or resizing it with learned potentials"}, "ground_state": {"method": "r²SCAN", "program": "our DFT code", "energy_above_hull_meV_per_atom": 0, "magnetic_order": "none"}, "run_times": {"this_property": ["Our DFT code, r²SCAN single point with Bader charges (7 atoms, 864 k-points): 20 s on 4 vCPUs (AMD EPYC)."]}}